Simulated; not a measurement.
{"material": "amorphous Si₆₇La₃₃ oxide", "family": "silicate, aluminate and oxynitride glasses", "design": {"Al": 0, "Mg": 0, "Sr": 0, "La": 33, "Y": 0, "Sc": 0, "Ta": 0, "Ti": 0, "nitrogen": 0}, "nominal_atomic_percent": {"Si": 23.63, "La": 11.64, "O": 64.73}, "method": "One small cell of this glass, which a learned potential quenched from the melt. r²SCAN in the DFT code relaxed the atoms without spin, in a cell whose volume the potential had set, and HSE06 was run on the result. A gap lies between a cell's highest filled and lowest empty levels at Γ, so tail and defect states count. The formation energy is from the elements' crystals and O₂ and N₂ molecules, with no correction. The quench is many orders of magnitude faster than any real melt's, and the glass has no hydrogen or pores, so a deposited film may be denser or lighter. This composition may crystallise or unmix when it is really melted.", "check_against_measurements": "None of these values has been checked against measurements.", "atoms_in_the_cell": {"La": 10, "O": 53, "Si": 19}, "shows_crystalline_order": false, "formation_energy_ev_per_atom": -3.2, "r2scan_gap_ev": 4.553, "hse06_gap_ev": 5.953, "relaxation": {"converged": true, "steps": 8, "energy_change_ev": -0.123, "largest_force_left_ev_per_angstrom": 0.018}, "structure_from_the_learned_potential": {"cubic_cell_side_angstrom": 10.693, "positions_angstrom": {"La": [[1.969, 9.352, 3.129], [0.477, 2.034, 5.388], [6.871, 2.457, 1.273], [5.714, 6.168, 7.74], [2.101, 6.577, 6.772], [2.998, 2.121, 0.369], [4.391, 8.768, 9.996], [1.77, 5.9, 0.091], [2.745, 10.238, 7.145], [4.827, 4.421, 4.617]], "O": [[7.59, 0.863, 5.603], [8.141, 4.907, 2.828], [8.803, 5.024, 7.892], [4.121, 6.265, 0.351], [1.451, 10.616, 1.268], [2.764, 3.933, 9.389], [1.71, 3.375, 6.895], [0.838, 8.642, 6.679], [6.566, 0.134, 3.236], [8.875, 6.684, 9.848], [8.998, 2.573, 0.766], [6.203, 8.938, 5.424], [5.018, 1.213, 5.134], [5.456, 9.973, 0.987], [5.293, 1.788, 10.139], [6.574, 2.663, 3.676], [0.262, 10.121, 4.489], [6.754, 4.43, 6.235], [3.974, 0.41, 2.833], [2.592, 0.022, 9.668], [4.781, 3.797, 1.268], [6.552, 1.863, 7.83], [8.832, 2.777, 6.728], [7.443, 7.087, 6.77], [3.742, 7.573, 8.04], [2.212, 5.638, 4.601], [0.006, 10.11, 9.653], [8.82, 0.537, 8.07], [4.944, 10.457, 8.32], [3.86, 2.067, 7.897], [3.344, 2.841, 3.73], [8.979, 8.813, 5.587], [1.787, 7.012, 2.32], [0.622, 0.673, 7.332], [9.246, 4.94, 5.273], [7.733, 7.202, 1.43], [5.771, 5.861, 2.506], [0.378, 7.535, 4.432], [3.944, 4.644, 7.068], [6.634, 5.278, 0.077], [10.17, 4.542, 10.159], [2.467, 0.697, 4.986], [0.523, 6.2, 8.578], [4.83, 8.672, 3.245], [7.579, 7.22, 4.046], [10.68, 5.297, 3.083], [3.375, 8.807, 5.309], [9.782, 2.879, 3.777], [4.894, 6.671, 5.268], [1.915, 8.361, 10.573], [1.062, 3.196, 0.877], [6.428, 7.611, 9.711], [10.613, 2.028, 9.466]], "Si": [[7.347, 6.338, 2.745], [10.361, 0.657, 8.63], [4.824, 8.231, 4.87], [8.331, 4.35, 6.492], [7.454, 6.752, 10.578], [7.914, 1.46, 7.09], [7.581, 8.011, 5.492], [6.521, 1.255, 4.454], [1.412, 9.908, 10.491], [5.288, 10.077, 2.546], [3.013, 3.51, 7.829], [9.78, 5.625, 9.006], [5.201, 1.336, 8.582], [9.458, 4.43, 3.714], [10.365, 3.015, 0.058], [10.576, 8.83, 5.385], [1.139, 6.299, 3.616], [3.677, 1.363, 4.192], [5.221, 5.312, 1.006]]}}, "structure_relaxed_by_dft": {"cubic_cell_side_angstrom": 10.693, "positions_angstrom": {"La": [[1.926, 9.361, 3.111], [0.477, 2.096, 5.398], [6.827, 2.31, 1.266], [5.714, 6.192, 7.737], [2.089, 6.596, 6.745], [2.927, 2.12, 0.354], [4.421, 8.8, 9.993], [1.767, 5.93, 0.085], [2.763, 10.26, 7.122], [4.787, 4.434, 4.62]], "O": [[7.562, 0.871, 5.647], [8.159, 4.933, 2.834], [8.804, 5.013, 7.887], [4.113, 6.247, 0.37], [1.436, 10.618, 1.227], [2.744, 3.94, 9.384], [1.704, 3.421, 6.882], [0.836, 8.669, 6.718], [6.579, 0.138, 3.268], [8.866, 6.659, 9.869], [8.926, 2.589, 0.708], [6.208, 8.925, 5.44], [4.998, 1.205, 5.145], [5.502, 10.043, 1.006], [5.241, 1.771, 10.129], [6.56, 2.658, 3.689], [0.257, 10.095, 4.49], [6.752, 4.431, 6.222], [3.979, 0.361, 2.869], [2.606, 10.686, 9.645], [4.786, 3.75, 1.268], [6.557, 1.908, 7.872], [8.828, 2.79, 6.705], [7.483, 7.061, 6.754], [3.736, 7.62, 8.029], [2.25, 5.567, 4.586], [0.023, 10.082, 9.617], [8.834, 0.581, 8.085], [4.95, 10.475, 8.279], [3.845, 2.075, 7.873], [3.36, 2.826, 3.701], [8.989, 8.794, 5.559], [1.805, 7.013, 2.337], [0.645, 0.718, 7.345], [9.275, 4.936, 5.275], [7.696, 7.222, 1.436], [5.766, 5.815, 2.517], [0.477, 7.512, 4.501], [3.946, 4.655, 7.066], [6.621, 5.275, 0.083], [10.192, 4.531, 10.137], [2.436, 0.73, 4.976], [0.515, 6.232, 8.597], [4.904, 8.628, 3.218], [7.554, 7.201, 4.052], [10.692, 5.309, 3.088], [3.391, 8.824, 5.262], [9.78, 2.891, 3.74], [4.876, 6.683, 5.282], [1.933, 8.354, 10.579], [1.004, 3.204, 0.929], [6.42, 7.599, 9.701], [10.668, 1.991, 9.527]], "Si": [[7.329, 6.332, 2.743], [10.385, 0.657, 8.638], [4.836, 8.233, 4.851], [8.331, 4.366, 6.474], [7.435, 6.749, 10.589], [7.912, 1.493, 7.115], [7.585, 7.998, 5.494], [6.511, 1.262, 4.485], [1.419, 9.892, 10.462], [5.319, 10.064, 2.561], [3.006, 3.53, 7.821], [9.778, 5.626, 9.007], [5.186, 1.347, 8.572], [9.463, 4.438, 3.706], [10.335, 3.018, 0.066], [10.595, 8.818, 5.409], [1.179, 6.273, 3.626], [3.673, 1.355, 4.186], [5.213, 5.273, 1.009]]}}, "run_times": ["a learned potential's quench at 7 K/ps in LAMMPS, 4 melts to a run, 4 runs (397 atoms): 2,591 to 4,002 s each on 4 vCPUs (AMD EPYC, Intel Xeon).", "a learned potential's quench of 6 small cells in LAMMPS (82 atoms): 141 s on 4 vCPUs (AMD EPYC).", "r²SCAN relaxation, 6 runs (77 to 82 atoms): 22 to 54 s each on 16 vCPUs (AMD EPYC, Intel Xeon).", "r²SCAN single point, 6 runs (77 to 82 atoms): 5 to 11 s each on 16 vCPUs (AMD EPYC, Intel Xeon).", "HSE06 single point, 6 runs (77 to 82 atoms): 12 to 20 s each on 16 vCPUs (AMD EPYC)."]}